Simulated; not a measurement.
{"film": "amorphous Ga–Zn oxide (Ga:Zn = 2:1)", "defect": "one added Cl", "series": "Added Cl atoms in amorphous Ga–Zn oxide (Ga:Zn = 2:1), from site to site", "method": "Plane-wave PAW DFT in our DFT code, at the one k-point (¼, ¼, ¼) and at the film's own fixed lattice. r²SCAN found the structures, with the middle of a smooth cutoff at 330 eV in the searches and then at 540 eV. HSE06, DD-PBE0 and HISS are single points at those structures, at 510 eV. DD-PBE0 has 1/ε∞ = 0.313 of exact exchange, by the film's calculated ε∞, and HISS is a double range-separated hybrid. An even number of electrons was relaxed without spin, and then tested for a lower magnetic state in r²SCAN, but not in the hybrids. \"HSE06, relaxed\" is no single point, but has each structure converged again in HSE06. At each charge DFT relaxed starting structures about the site. Where a first round of those gave a form of the wanted sort, with an even number of electrons, a learned potential proposed more. The lowest form of that sort was taken, which needn't be the lowest in the cell. Where hops were searched, it then settled, step by step, into any lower minimum that it reaches with its charge kept, either over less than 0.2 eV or, if that minimum is no hop away, by a way no higher than its lowest hop. The film wasn't annealed about it. Only the ion Cl⁻ was searched, between the film's atoms or in the place of an O that it pushes out. The first starts lay within about 3.5 Å of the chosen O, and were followed wherever they relaxed to. A hop moves the defect by over 1.5 Å, or changes which anions are bonded to each other. It keeps its charge all the way, and in r²SCAN has a barrier back of at least 0.15 eV. Ways on which the charge leaves for a band weren't aimed at, and don't count. A move of under 2.5 Å counts only if the ion both loses a metal and gains one. Changing places with an O was hardly searched. A hop may only cross the void that it's in, and leaving that can take several times as much, so the lowest doesn't show how mobile it is. A hop's barrier is r²SCAN's highest saddle over the start, with no zero-point energy or correction for images. Where it has several, those within 0.1 eV of that one were tested too, and some lower ones, as where its prefactor is large. Its rate adds the waiting time over any of them that lengthens the wait by a quarter or more in some method. An untested one may still be the slowest. A rate is along that one way, and counts no time in any minimum but the start. A hop's end may fall further. A single hop may be undone, so these aren't the activation energies of diffusion. Climbing-image nudged elastic bands (NEBs) ran towards the likeliest neighbouring minima. A saddle was sought at each hump, and any that converged was relaxed down both sides, until saddles, or NEBs with no hump, joined the two ends, or a few rounds had run. The lowest hops found are given, with each sort of end in turn. Rates are from harmonic transition-state theory with quantum modes and no thermal expansion, times Skodje and Truhlar's tunnelling factor for a parabolic barrier. A prefactor is one saddle's rate divided by exp(−barrier/kT), so it includes the zero-point energy, which the barrier leaves out. Every method's rate has r²SCAN's prefactor, in which any other mode within 15 cm⁻¹ of zero counts as 15. The modes are the whole cell's, at the lower cutoff. Structures and charges are r²SCAN's. A way that was still unjoined after a few rounds of NEBs was dropped, unless those put it under every joined hop, in which case more were run. In, Ga and Zn count as bonded to O, F or N within 2.65, 2.35 and 2.5 Å, and to Cl within 0.35 more. Two anions are bonded within 2.1 Å, or 2.3 with Cl. A metal's count of O leaves out an added O₂. Its bond to O is broken or made if it passes that length by 0.15 Å on both sides.", "film's_making": "The film is modelled by 8 cubic, periodic and stoichiometric cells of 168 atoms, with no surface and no hydrogen of their own. A learned potential cooled each from a melt, at 10 K/ps from 1,900 to 700 K, at no pressure. r²SCAN relaxed the cells to zero pressure, though a cube keeps a shear stress of about 1 GPa, and aged them: it put a vacancy (neutral, and +2) or a proton at each O, or a hydride beside each metal atom, relaxed, undid that and relaxed again, and kept any form that was over 0.04 eV lower with no O–O or metal–metal bond. A wider search can still find lower ones. A sputtered or ALD film isn't made so, and its structure may differ.", "known_errors": "At 14 sites of seven such defects in two compositions, r²SCAN's search was repeated with about twice the starts and paths. Two, of F and Cl in an O's place, found lower starts and hadn't ended. Of the others' 14 lowest barriers, eight stayed within 0.05 eV, and six fell, by 3 to 23%, so a lower hop is often missed. Converged again in cells four times as large, in r²SCAN at the lower cutoff, 13 barriers moved by 0.06 eV (root mean square; 4% of their mean), and one of them by about 20%. Another, which moves 26 atoms, didn't converge there. At the same structures, 94 r²SCAN barriers, none of them O₂'s, differed in VASP by 0.05 eV (root mean square; 4% of their mean), and the oxide ion's by 9%. Against the RPA at the same structures, 131 barriers of F, Cl, N₂ and the oxide ion differed by 8% in r²SCAN, 4% in HSE06, 5% in DD-PBE0 and 14% in HISS (root mean squares, over their mean of 1.3 eV). These defects' prefactors weren't tested, and nor was the harmonic approximation.", "lab_check": "We know of no measured barrier or rate that is surely this defect's, so these values are unchecked.", "cell": {"atoms": "Ga48 Zn24 O96", "side_Å": 12.79, "film's_density_g/cm³": 5.08}, "site": "cell 5, site 164, an O that was chosen at random, apart from its cell's others", "charges": [{"charge": "−1", "start": {"it_is": "a chloride ion", "its_anions": [{"atom": "Cl", "its_metals_(and_how_many_O_each_has)": "Zn at 2.25 Å (4 O), Ga at 2.55 Å (4 O)", "Bader_charge_e": -0.67}]}, "search": "42 relaxations at neighbouring places, 54 NEBs and 34 saddles, some of which may be the same", "hops": [{"hop": "Cl moves to another place", "its_move_Å": 3.4, "its_metals": {"kept": "none", "lost": "GaZn", "gained": "GaZn"}, "saddles_on_the_way": 2, "film's_change": {"furthest_move": "Cl by 3.40 Å", "move_over_0.5_Å": "1 Cl, 2 Zn, 8 O and 1 Ga", "bonds_broken": "3 Ga–O and 4 Zn–O", "bonds_made": "2 Ga–O and 2 Zn–O"}, "saddle": {"its_unstable_mode_moves_most": "Cl", "its_anions": [{"atom": "Cl", "its_metals_(and_how_many_O_each_has)": "Zn at 2.27 Å (3 O), Zn at 2.51 Å (4 O)", "Bader_charge_e": -0.67}], "atoms_within_3.5_Å_of_the_moving_Cl_xyz": "Cl 0.00 0.00 0.00; Zn 0.23 -1.80 -1.36; Zn -0.96 1.00 -2.09; O -0.55 1.50 2.23; O -2.27 1.49 -0.72; Ga -1.76 2.01 0.95; O 0.92 -1.42 2.29; O 0.21 -0.45 -2.92; O 2.18 -1.55 -1.27; Ga -0.06 -0.07 3.04; Ga 2.06 -0.45 -2.72", "imaginary_wavenumber_cm⁻¹": 62}, "end": {"it_is": "a chloride ion", "its_anions": [{"atom": "Cl", "its_metals_(and_how_many_O_each_has)": "Ga at 2.38 Å (4 O), Zn at 2.80 Å (4 O)", "Bader_charge_e": -0.7}]}, "end_over_the_start_eV": {"r²SCAN": 0.6, "HSE06": 0.54, "DD-PBE0": 0.52, "HISS": 0.47, "HSE06, relaxed": 0.56}, "barrier_eV": {"r²SCAN": 1.01, "HSE06": 0.91, "DD-PBE0": 0.8, "HISS": 0.63, "HSE06, relaxed": 0.93}, "barrier's_range_across_methods": {"eV": 0.38, "percent_of_their_mean": 44}, "zero-point_change_eV": 0.1, "rates": {"100 °C": {"prefactor_THz": 0.096, "log10_of_the_rate_per_second": {"r²SCAN": -2.6, "HSE06": -1.3, "DD-PBE0": 0.2, "HISS": 2.5, "HSE06, relaxed": -1.5}, "range_in_decades": 5.1}, "250 °C": {"prefactor_THz": 0.17, "log10_of_the_rate_per_second": {"r²SCAN": 1.6, "HSE06": 2.5, "DD-PBE0": 3.6, "HISS": 5.2, "HSE06, relaxed": 2.3}, "range_in_decades": 3.6}, "400 °C": {"prefactor_THz": 0.22, "log10_of_the_rate_per_second": {"r²SCAN": 3.8, "HSE06": 4.5, "DD-PBE0": 5.4, "HISS": 6.7, "HSE06, relaxed": 4.4}, "range_in_decades": 2.8}}}, {"hop": "Cl moves to another place", "its_move_Å": 2.03, "its_metals": {"kept": "Ga", "lost": "Zn", "gained": "GaZn"}, "saddles_on_the_way": 1, "film's_change": {"furthest_move": "O by 2.57 Å", "move_over_0.5_Å": "6 O, 1 Cl, 3 Zn and 1 Ga", "bonds_broken": "2 Ga–O and 5 Zn–O", "bonds_made": "1 Ga–O and 5 Zn–O"}, "saddle": {"its_unstable_mode_moves_most": "Cl", "its_anions": [{"atom": "Cl", "its_metals_(and_how_many_O_each_has)": "Ga at 2.25 Å (4 O), Zn at 2.84 Å (4 O)", "Bader_charge_e": -0.68}], "atoms_within_3.5_Å_of_the_moving_Cl_xyz": "Cl 0.00 0.00 0.00; Ga -0.86 -1.73 1.15; O 0.20 2.34 -1.55; Zn -2.54 -0.36 -1.23; O 0.71 0.50 2.82; O -2.63 -1.20 0.64; O -1.27 -1.06 -2.53; Ga 0.95 2.90 -0.01; O 2.40 1.88 0.46; Ga -0.64 1.64 2.60; Zn 3.06 0.36 -0.67; O 0.80 -2.71 1.47; Ga 2.31 0.88 2.05; O -1.04 -3.04 -0.42; Ga -0.31 -2.61 -2.12; O 3.14 -0.56 1.23; O 0.10 2.98 1.68", "imaginary_wavenumber_cm⁻¹": 38}, "end": {"it_is": "a chloride ion", "its_anions": [{"atom": "Cl", "its_metals_(and_how_many_O_each_has)": "Ga at 2.31 Å (3 O), Zn at 2.47 Å (3 O), Ga at 2.48 Å (4 O)", "Bader_charge_e": -0.65}]}, "end_over_the_start_eV": {"r²SCAN": 1.51, "HSE06": 1.44, "DD-PBE0": 1.44, "HISS": 1.46, "HSE06, relaxed": 1.45}, "barrier_eV": {"r²SCAN": 2.12, "HSE06": 2.15, "DD-PBE0": 2.2, "HISS": 2.28}, "barrier's_range_across_methods": {"eV": 0.17, "percent_of_their_mean": 8}, "zero-point_change_eV": -0.02, "rates": {"100 °C": {"prefactor_THz": 3.6, "log10_of_the_rate_per_second": {"r²SCAN": -16.1, "HSE06": -16.4, "DD-PBE0": -17.2, "HISS": -18.3}, "range_in_decades": 2.2}, "250 °C": {"prefactor_THz": 3.4, "log10_of_the_rate_per_second": {"r²SCAN": -7.9, "HSE06": -8.2, "DD-PBE0": -8.7, "HISS": -9.5}, "range_in_decades": 1.6}, "400 °C": {"prefactor_THz": 3.3, "log10_of_the_rate_per_second": {"r²SCAN": -3.3, "HSE06": -3.6, "DD-PBE0": -4.0, "HISS": -4.6}, "range_in_decades": 1.2}}, "notes": ["At the saddle, a run in relaxed HSE06 failed."]}], "barriers_of_the_other_hops_that_were_found,_in_r²SCAN_at_the_lower_cutoff_eV": [2.24, 2.55, 2.56, 2.89], "notes": ["While its hops were searched, it settled 0.18 eV under the first search's lowest form, in r²SCAN, and they start from there.", "r²SCAN's search also met a minimum 0.71 eV under the start, with the defect 5.8 Å away and 10 of the atoms moved by over 0.5 Å."]}], "note_on_the_runs": "A run of rough relaxations has up to four, with the time of all and the steps of the longest.", "run_times": ["rough r²SCAN relaxations of a search, in our DFT code, 12 runs (169 atoms): 179 to 821 s each on 4 vCPUs (AMD EPYC, AMD EPYC 9755, Intel Xeon).", "rough r²SCAN bands, with their saddles and descents, in our DFT code, 57 runs (169 atoms): 112 to 4,028 s each on 4 vCPUs (AMD EPYC, AMD EPYC 9755, Intel Xeon).", "r²SCAN saddle search and single point, in our DFT code, 2 runs (169 atoms): 282 to 293 s each on 8 vCPUs (AMD EPYC 9755, Intel Xeon).", "single points in HSE06, DD-PBE0, HISS, with the search for lower states, in our DFT code, 4 runs (169 atoms): 47 to 61 s each on one H100.", "HSE06 saddle search and single point, in our DFT code (169 atoms): 29 s on one H100.", "r²SCAN relaxation and single point, in our DFT code, 2 runs (169 atoms): 248 to 312 s each on 8 vCPUs (AMD EPYC 9755, Intel Xeon).", "HSE06 relaxation and single point, in our DFT code, 2 runs (169 atoms): 22 to 32 s each on one H100.", "the whole cell's rough r²SCAN force constants, by finite differences, in our DFT code, 3 runs (169 atoms): 169 to 224 s each on one H100."]}